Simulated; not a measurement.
{"formula": "VIr3In2", "space_group": "P4/mmm", "property": "altermagnetism and spin splitting", "method": {"name": "r²SCAN", "program": "dft", "known_error": "Its classing of a given order agreed with a second analysis for all 137 antiferromagnets in our tests, so it is as sure as the calculated order and structure."}, "notes": ["The values leave out spin–orbit coupling.", "The remaining notes are on the crystal's structure and ground state.", "r²SCAN can give a metal moments that are too large, or that the real one lacks, and can choose the wrong order."], "caution": "The crystal's structure or ground state is in some doubt; see the notes after the results.", "values": {"is_altermagnet": false, "largest_spin_moment_within_a_sphere_μB": 0.87}, "structure": {"cell": {"a": 2.938, "c": 10.974}, "sites": [["V", "1a", 0, 0, 0], ["Ir", "1d", 0.5, 0.5, 0.5], ["Ir", "2h", 0.5, 0.5, 0.1447], ["In", "2g", 0, 0, 0.328]], "relaxed_in": "r²SCAN", "starting_structure": "a guess, made by putting other elements into a known structure and scaling its cell"}, "ground_state": {"method": "r²SCAN", "program": "dft", "energy_above_hull_meV_per_atom": 138, "magnetic_order": "antiferromagnetic", "kind_of_order_is_decided_in_this_method": false}, "notes_on_the_results": {"notes": ["In the calculated order, spins are parallel out to 10.59 Å, and opposed in all of the V–V pairs at 10.97 Å and in all at 11.36 Å. The real crystal's pattern can be another.", "It isn't an altermagnet, since a translation takes one spin's atoms to the other's, which makes the two spins' bands the same at every k-point. None of the orders that were searched is one.", "The remaining notes are on the crystal's structure and ground state.", "The crystal's relaxation moved far from the starting structure.", "The magnetic order is undecided, since the lowest states are too close to rank with confidence."]}}